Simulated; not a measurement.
{"series": "Adsorption of SiMe3(NMe2) on monoclinic ZrO₂(-111), beyond DFT", "what_changes": "how the surface is ended", "about": "These values are gathered from the members' own records, and the series may have further members that aren't given here. A pair of members is compared in the methods that have both. The methods disagree on it if two put it in opposite orders, each by more than any stated margin, and it's otherwise too close to tell if one is within that margin. Signs are counted likewise. A percentage is null where the mean size is within the margin. Agreement between methods doesn't show that they're right.", "quantities": [{"quantity": "adsorption energy, in eV", "methods_and_checks": ["Plane-wave PAW DFT, with one adsorbate in a periodic slab's cell. A learned potential proposed the poses, r²SCAN+rVV10 relaxed the best, and the other functionals took its lowest structure, which they relaxed again on metals and left as it was elsewhere, so another form may be lower in them. Each value is for the lowest structure found in which the adsorbate stays whole, counted from the clean slab and the free adsorbate, and is negative for binding. A member that reacted in every start, or in effect in its lowest structure, is missing. Reactions weren't searched for and no barrier was calculated, so a member with no remark on a lower product may be only metastable too. Members can also differ in their cell, as each one's coverage shows, and unlike surfaces in their slab's thickness and in how fully they're ended. The methods beyond DFT are single points on r²SCAN+rVV10's structures. The RPA takes the whole slab and PBEsol's orbitals, and rSE adds renormalised single excitations. A CCSD(T)-corrected value is RPA+rSE's on the slab, or failing that r²SCAN+rVV10's, plus CCSD(T)'s difference from it on a capped cluster."], "members": [{"member": "bare monoclinic ZrO₂(-111)", "note": "0.8 per nm²; N bonded to the surface's Zr at 2.56 Å; in r²SCAN+rVV10 its class is unchecked against measurements; in RPA+rSE its class is unchecked against measurements", "RPA+rSE": -1.38, "RPA": -1.13, "r²SCAN+rVV10": -1.34, "rev-vdW-DF2": -1.12, "RPBE-D3": -1.17, "HSE06-D3": -1.48, "ωB97M-V": -1.46}, {"member": "hydroxylated monoclinic ZrO₂(-111), with 4.5 bridging OH per nm²", "note": "0.8 per nm²; N bonded to the surface's Zr at 2.65 Å, with 1 Zr–O bond of the slab opened; in r²SCAN+rVV10 its class is unchecked against measurements; in RPA+rSE its class is unchecked against measurements", "RPA+rSE": -1.12, "RPA": -0.85, "r²SCAN+rVV10": -1.12, "rev-vdW-DF2": -0.92, "RPBE-D3": -1.12, "HSE06-D3": -1.32, "ωB97M-V": -1.22}], "agreement": {"margin": 0.05, "all methods": {"on_each_member's_sign": {"agree": 2, "disagree": 0}, "on_each_pair's_order": {"agree": 0, "disagree": 0, "too_close_to_tell": 1}}, "RPA against RPA+rSE": {"on_each_member's_sign": {"agree": 2, "disagree": 0}, "on_each_pair's_order": {"agree": 1, "disagree": 0}, "mean_difference": 0.26, "mean_absolute_difference_as_percent_of_the_mean_size": 20.8, "mean_absolute_difference_in_changes_between_members_as_percent_of_their_mean_size": 7.7}, "r²SCAN+rVV10 against RPA+rSE": {"on_each_member's_sign": {"agree": 2, "disagree": 0}, "on_each_pair's_order": {"agree": 1, "disagree": 0}, "mean_difference": 0.02, "mean_absolute_difference_as_percent_of_the_mean_size": 1.6, "mean_absolute_difference_in_changes_between_members_as_percent_of_their_mean_size": 15.4}, "rev-vdW-DF2 against RPA+rSE": {"on_each_member's_sign": {"agree": 2, "disagree": 0}, "on_each_pair's_order": {"agree": 1, "disagree": 0}, "mean_difference": 0.23, "mean_absolute_difference_as_percent_of_the_mean_size": 18.4, "mean_absolute_difference_in_changes_between_members_as_percent_of_their_mean_size": 23.1}, "RPBE-D3 against RPA+rSE": {"on_each_member's_sign": {"agree": 2, "disagree": 0}, "on_each_pair's_order": {"agree": 0, "disagree": 0, "too_close_to_tell": 1}, "mean_difference": 0.105, "mean_absolute_difference_as_percent_of_the_mean_size": 8.4, "mean_absolute_difference_in_changes_between_members_as_percent_of_their_mean_size": 80.8}, "HSE06-D3 against RPA+rSE": {"on_each_member's_sign": {"agree": 2, "disagree": 0}, "on_each_pair's_order": {"agree": 1, "disagree": 0}, "mean_difference": -0.15, "mean_absolute_difference_as_percent_of_the_mean_size": 12.0, "mean_absolute_difference_in_changes_between_members_as_percent_of_their_mean_size": 38.5}, "ωB97M-V against RPA+rSE": {"on_each_member's_sign": {"agree": 2, "disagree": 0}, "on_each_pair's_order": {"agree": 1, "disagree": 0}, "mean_difference": -0.09, "mean_absolute_difference_as_percent_of_the_mean_size": 7.2, "mean_absolute_difference_in_changes_between_members_as_percent_of_their_mean_size": 7.7}}}]}